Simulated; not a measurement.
{"formula": "Sn2SiSe4", "space_group": "P2_1/c", "property": "electric field gradients and quadrupole couplings", "method": {"name": "r²SCAN+rVV10", "program": "dft", "known_error": "In our tests on 74 crystals, 83 quadrupole couplings of various elements lay typically 10% from the measured ones, and within 25% four times in five, though small ones can be far off."}, "notes": ["The gradients are for atoms at rest. Vzz is the tensor's principal value of largest size. A site's number counts its element's sites in the structure's order.", "Spin–orbit coupling is left out, which can move the gradients at and beside Sn. In our tests it moved some heavy elements' by next to nothing, and Bi's in Bi₂Se₃ by over half.", "The remaining notes are on the crystal's structure and ground state.", "The gap in r²SCAN+rVV10 is typically 20 to 30% too narrow, by our tests."], "caution": "Some of these results are doubtful; see the notes after them.", "values": {"sites": {"Sn1": {"Vzz_1e21_V_per_m2": -9.78, "asymmetry": 0.29}, "Sn2": {"Vzz_1e21_V_per_m2": -6.39, "asymmetry": 0.51}, "Si": {"Vzz_1e21_V_per_m2": 0.53, "asymmetry": 0.8}, "Se1": {"Vzz_1e21_V_per_m2": 16.7, "asymmetry": 0.56, "Vzz_axis": "towards a neighbouring Si"}, "Se2": {"Vzz_1e21_V_per_m2": 14.3, "asymmetry": 0.9, "Vzz_axis": "towards a neighbouring Si"}, "Se3": {"Vzz_1e21_V_per_m2": 15.1, "asymmetry": 0.76, "Vzz_axis": "towards a neighbouring Si"}, "Se4": {"Vzz_1e21_V_per_m2": 17.4, "asymmetry": 0.69, "Vzz_axis": "towards a neighbouring Si"}}}, "structure": {"cell": {"a": 8.641, "b": 7.199, "c": 13.402, "beta": 108.8}, "sites": [["Sn", "4e", 0.0608, 0.1316, 0.3652], ["Sn", "4e", 0.4446, 0.6411, 0.1268], ["Si", "4e", 0.2946, 0.7466, 0.85], ["Se", "4e", 0.1369, 0.7221, 0.9581], ["Se", "4e", 0.2241, -0.0068, 0.2339], ["Se", "4e", 0.2408, 0.4844, 0.2572], ["Se", "4e", 0.4332, 0.2282, 0.5573]], "relaxed_in": "r²SCAN+rVV10", "starting_structure": "a guess, made by putting other elements into another crystal's structure, and relaxing or resizing it with learned potentials"}, "ground_state": {"method": "r²SCAN+rVV10", "program": "dft", "energy_above_hull_meV_per_atom": 4, "magnetic_order": "none"}, "notes_on_the_results": {"notes": ["By Löwdin's projections, Se1's p orbital along the axis of Vzz holds 1.33 electrons, and the two across it 1.58 each on average; Se3's p orbital along the axis of Vzz holds 1.32 electrons, and the two across it 1.56 each on average; Se4's p orbital along the axis of Vzz holds 1.32 electrons, and the two across it 1.58 each on average. These counts move charge from anions to cations, so they compare only between sites with like neighbours, and to about 0.03 electron. In our tests such counts followed large changes of a gradient, but not always those of about 10%.", "Where the asymmetry is near 1, Vzz's sign and axis say little."]}, "run_times": {"this_property": ["r²SCAN+rVV10 single point with electric field gradients (28 atoms, 48 k-points): 29 s on 16 vCPUs (AMD EPYC).", "r²SCAN+rVV10 single point (28 atoms, 48 k-points): 47 s on 16 vCPUs (AMD EPYC).", "Together these used 20 vCPU-minutes."]}}